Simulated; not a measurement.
{"formula": "La2ZnS4", "space_group": "Pnma", "property": "lattice thermal conductivity", "of": {"temperature_K": 300}, "method": {"name": "the phonons' Boltzmann equation with three-phonon, four-phonon and isotope scattering, and wave-like tunnelling between branches, on forces from r²SCAN+rVV10", "program": "The DFT code, phono3py 4.13 and FourPhonon 1.3, with our own scripts for the force constants", "known_error": "In our test of r²SCAN near 300 K on 44 crystals that are bonded in three dimensions, it lay typically 13% above single crystals' measured values and 50% above polycrystals', and one in ten was off by a factor of 2."}, "notes": ["The crystal is taken as perfectly ordered, and any mixing of its elements on one kind of site, as in a solid solution, would usually lower the conductivity, and greatly if their masses differ widely.", "The conductivity is a mean over directions, for the perfect lattice as it is at 0 K, whether or not that survives to this temperature.", "The force constants were fitted to the forces in 50 randomly displaced supercells, with Born charges found by perturbation theory with r²SCAN.", "The strongest bonds set the cubic forces' share, which says little of a loosely held atom.", "The carriers' medians are weighted by the heat that each mode carries, and that of the free path needn't be the product of the other two. These medians follow whichever modes still carry the heat, so more scattering can raise them.", "Branches are counted from the lowest at each wavevector.", "The phonons' mesh has 189 wavevectors, and a listed mode's share of the heat is that of all its equivalent wavevectors together. The modes nearest Γ also stand for the longer waves that the mesh misses, so their shares, and those of the lowest frequencies, depend on the mesh.", "Tunnelling between branches is in the conductivity, and is left out of the shares of the heat and of the medians.", "An element's sites are numbered in the order in which the structure lists them.", "Wavevectors q are in the reciprocal axes of the conventional cell.", "The remaining notes are on the crystal's structure and ground state.", "The gap in r²SCAN+rVV10 is typically 20 to 30% too narrow, by our tests."], "values": {"conductivity_W_per_m_K": 2.2, "conductivity_by_axis_W_per_m_K": {"a": 1.6, "b": 2.7, "c": 2.3}, "isotopically_pure_conductivity_W_per_m_K": 2.2, "conductivity_in_100_nm_grains_W_per_m_K": 1.4, "conductivity_by_axis_within_one_100_nm_grain_W_per_m_K": {"a": 1.0, "b": 1.8, "c": 1.4}, "frequency_below_which_heat_is_carried_in_100_nm_grains_cm-1": {"50%": 43, "90%": 122}, "percent_of_heat_by_the_lowest_three_branches_in_100_nm_grains": 43, "lattice_thermal_diffusivity_mm2_per_s": 1.5, "isochoric_heat_capacity_MJ_per_m3_K": 1.42, "heat_carriers": {"median_free_path_nm": 51, "median_speed_km_per_s": 1.9, "median_lifetime_ps": 21, "percent_of_heat_capacity_that_carries_half_the_heat": 0.62}, "frequency_below_which_heat_is_carried_cm-1": {"50%": 31, "90%": 98}, "percent_of_heat_by_frequency_cm-1": {"0 to 20": 23, "20 to 40": 40, "40 to 60": 17, "60 to 80": 6, "80 to 100": 4, "100 to 120": 3, "120 to 140": 2, "over 140": 4}, "percent_of_heat_by_branch": {"1": 20, "2": 26, "3": 12, "4": 6, "5": 4, "6": 3, "7 to 84": 29}, "modes_that_carry_the_most_heat": [{"branch": 3, "at": "q = (0, 1/7, 0)", "equivalent_wavevectors": 2, "frequency_cm-1": 27, "speed_km_per_s": 4.7, "lifetime_ps": 49, "percent_of_heat": 4.7}, {"branch": 3, "at": "q = (0, 0, 1/9)", "equivalent_wavevectors": 2, "frequency_cm-1": 27, "speed_km_per_s": 4.6, "lifetime_ps": 43, "percent_of_heat": 4.1}, {"branch": 2, "at": "q = (1/3, 1/7, 1/9)", "equivalent_wavevectors": 8, "frequency_cm-1": 24, "speed_km_per_s": 1.9, "lifetime_ps": 48, "percent_of_heat": 3.0}, {"branch": 2, "at": "q = (0, 1/7, 1/9)", "equivalent_wavevectors": 4, "frequency_cm-1": 18, "speed_km_per_s": 2.1, "lifetime_ps": 81, "percent_of_heat": 3.0}, {"branch": 4, "at": "q = (0, 1/7, 1/9)", "equivalent_wavevectors": 4, "frequency_cm-1": 37, "speed_km_per_s": 4.2, "lifetime_ps": 20, "percent_of_heat": 3.0}, {"branch": 2, "at": "q = (0, 0, 1/9)", "equivalent_wavevectors": 2, "frequency_cm-1": 13, "speed_km_per_s": 2.1, "lifetime_ps": 140, "percent_of_heat": 3.0}, {"branch": 2, "at": "q = (1/3, 0, 0)", "equivalent_wavevectors": 2, "frequency_cm-1": 17, "speed_km_per_s": 2.0, "lifetime_ps": 93, "percent_of_heat": 2.8}, {"branch": 1, "at": "q = (0, 1/7, 0)", "equivalent_wavevectors": 2, "frequency_cm-1": 13, "speed_km_per_s": 2.2, "lifetime_ps": 120, "percent_of_heat": 2.6}], "heat_capacity_weighted_anharmonic_linewidth_percent_of_frequency": 2.3, "cubic_forces_at_classical_thermal_displacements_percent_of_harmonic": 21, "four_phonon_percent_of_heat_carrying_phonons_scattering": 10, "tunnelling_percent_of_conductivity": 9}, "structure": {"cell": {"a": 14.112, "b": 8.438, "c": 6.4}, "sites": [["La", "4a", 0, 0, 0], ["La", "4c", 0.229, 0.25, 0.4829], ["Zn", "4c", 0.4051, 0.25, 0.9066], ["S", "4c", 0.0616, 0.25, 0.7329], ["S", "4c", 0.4101, 0.25, 0.2645], ["S", "8d", 0.1693, 0.5291, 0.2515]], "relaxed_in": "r²SCAN+rVV10", "starting_structure": "a guess, made by putting other elements into another crystal's structure, and relaxing or resizing it with learned potentials"}, "ground_state": {"method": "r²SCAN+rVV10", "program": "dft", "energy_above_hull_meV_per_atom": 95, "magnetic_order": "none"}, "notes_on_the_results": {"notes": ["The conductivity would be 11% higher without four-phonon scattering, and 1% lower in the relaxation-time approximation.", "Our own correction for the longest sound waves, which phono3py's mesh samples poorly, gives 15% of the conductivity.", "The grains' walls are taken to scatter every phonon. The conductivity in grains includes 0.20 W/(m K) of tunnelling, which was calculated again with the walls' scattering added to the modes' widths. The values by axis within one grain include tunnelling.", "Tunnelling isn't calculated again for the mean values without four-phonon scattering and with one isotope of each element, but is held at 0.20 W/(m K).", "By the fitted force constants, the lowest optical mode at Γ is 28 cm⁻¹, with 74% of its kinetic energy on La (66% on La1) and 22% on S (15% on S1); and the lowest mode of the waves that double the cell, at q = (1/2, 0, 0), is 24 cm⁻¹, moving the atoms mostly along c, with 64% of its kinetic energy on La (33% on La2 and 31% on La1), 24% on S (11% on S3) and 12% on Zn. Under 40 cm⁻¹ the fit can be off by tens of cm⁻¹, and can hide a weak instability. A mode can be low because its atoms are heavy, so these shares needn't show which atom is held most loosely.", "A separate calculation of its harmonic spectrum, by frozen waves, found no imaginary mode at its own wavevectors."]}, "run_times": {"this_property": ["Drawing of randomly displaced supercells: 3 s on 4 vCPUs (AMD EPYC).", "r²SCAN+rVV10 single point, 54 runs: from 12 s (84 atoms, 3 k-points) to 4.0 min (140 atoms, 2×2×2 k-mesh) on 16 vCPUs, summing to 53 min.", "r²SCAN DFPT permittivity and Born charges with their ground state (28 atoms, 18 k-points, further k-points of its own for the field's response): 43 s on 16 vCPUs (Intel Xeon).", "phono3py and FourPhonon, phonon Boltzmann transport with three-phonon scattering and randomly sampled four-phonon processes, after a fit of force constants to given forces (28 atoms, 189 three-phonon q-points): 6.3 min on 16 vCPUs (Intel Xeon).", "Together these used 16 vCPU-hours."]}}